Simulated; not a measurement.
{"material": "R3m BaTiO₃(11-20) on P2₁/c La₂Si₂O₇(011)", "family": "junctions of semiconductors and insulators", "design": {"substrate": "La2Si2O7", "film": "BaTiO3 R3m", "fit": 1}, "method": "One abrupt interface between two stoichiometric slabs in vacuum, at 0 K, with the film strained to the substrate. Indices are on the axes of each space group's standard setting. Each crystal was relaxed beforehand in r²SCAN+rVV10 in VASP. The learned potential PET-MAD ranked its faces and endings, and with D3 chose the arrangement, and but for magnetic metals and some other magnets set the film's thinning and inner displacements and each slab's far face, which DFT holds as they are. r²SCAN+rVV10 in our DFT code (PAW, 480 eV, dipole correction) relaxed up to 6 Å on each side of the interface, and the same atoms of each slab alone, for up to three pairs of endings. The values are those of the pair with the highest work of separation less the cost of its two cuts, which is the potential's less what the bare slabs gain in DFT. Band edges are those of the unstrained bulk crystals in HSE06, plus any spin–orbit shift from r²SCAN in VASP, lined up by the atoms' potentials in each slab's middle, and followed to the interface along any field there.", "check_against_measurements": {"summary": "The valence offsets were compared with published measurements on 103 pairs, whatever face was measured, and the conduction offsets on 40, many of them derived from measured gaps. They were 0.91 and 0.93 eV off (root mean square). Half of the valence offsets were within 0.38 eV, but 19 missed by over 1 eV, and the worst by 3.9 eV. Sorted afterwards, those with a face that is said to be made neutral by a partly filled plane, or with a warning of a field, did no better than predicting no change, and those with a gap of over 6 eV were about 1.2 eV off. The work and the dipole are unchecked. About a fifth of the library was added after this comparison: most of its magnets, ordered alloys and semimetals, every crystal of over 24 atoms, and those with Pr, Nd or a noble gas.", "properties": {"valence offset": {"bar": "missed, with a mean error in a change of 0.92 eV, against a bar of 0.35 and 1.76 for predicting no change", "least_change_taken_as_resolved": "0.95 eV"}, "conduction offset": {"bar": "missed, with a mean error in a change of 0.70 eV, against a bar of 0.35 and 1.42 for predicting no change", "least_change_taken_as_resolved": "0.95 eV"}}}, "warnings": ["Only those faces of La₂Si₂O₇ that have small cells were tried, so it may have one of lower energy.", "Nothing tests how far the two crystals would react in time, or whether this interface could be grown. Other faces, endings or oxygen contents can give very different values."], "caution": "Some of these results are doubtful; see the notes after them.", "substrate": {"formula": "La2Si2O7", "space_group": "P2_1/c", "lattice_lengths_A": [5.424, 8.746, 14.177], "face": "(011)", "cells_in_the_ending": 1, "outer_planes_before_relaxing": "La, La at 0.4 Å, O₂ at 0.9 Å, O₃ at 1.4 Å (the cut goes through a plane of La₂O, and leaves it partly filled, with La)", "on_the_relaxed_bare_face": "each element's outermost atom lies at a depth of 0.0 Å for La, 0.2 Å for O and 1.2 Å for Si", "hse06_gap_eV": 6.95, "r2scan_rvv10_gap_without_spin_orbit_coupling_eV": 5.57, "spin_orbit_coupling_included": true, "bare_ionisation_energy_eV": 5.21, "bare_electron_affinity_eV": -1.74}, "film": {"formula": "BaTiO3", "space_group": "R3m", "lattice_lengths_A": [5.654, 5.654, 6.944], "face": "(11-20)", "cells_in_the_ending": 1, "outer_planes_before_relaxing": "O, BaTiO at 1.4 Å, O₂ at 2.8 Å (the cut goes through a plane of O₂, and leaves it partly filled, with O)", "on_the_relaxed_bare_face": "each element's outermost atom lies at a depth of 0.0 Å for O, 1.0 Å for Ba and 1.3 Å for Ti", "note": "The lattice lengths are the unstrained crystal's, and the bare levels the strained film's.", "hse06_gap_eV": 3.67, "r2scan_rvv10_gap_without_spin_orbit_coupling_eV": 2.6, "spin_orbit_coupling_included": true, "bare_ionisation_energy_eV": 7.4, "bare_electron_affinity_eV": 3.74}, "fit": "4 cells of BaTiO₃(11-20) on 1 of La₂Si₂O₇(011), with [1-102] along [100], in 85.6 Å² and 272 atoms; the film is strained by −1.4% and −4.2% in the plane and +1.3% along its normal", "values": {"work_of_separation_J_per_m2": 1.09, "shortest_distance_across_A": 2.33}, "standard_errors": {}, "definitions": {"work_of_separation_J_per_m2": "The energy to part the interface into two relaxed slabs, with the film still strained.", "shortest_distance_across_A": "The shortest distance between an atom of the substrate and one of the film.", "standard_errors": "Rough allowances for tied endings, a field in a slab, charge in r²SCAN's bands or a semimetal's gap on the k-mesh. They aren't statistical, and leave out the method's own error."}, "search": ["the learned potential PET-MAD, with D3's dispersion, relaxed 32 placings, and has a work of separation of 1.18 J/m² for this one", "La₂Si₂O₇ ends, before relaxing and in one cell of its face, in La, La at 0.4 Å, O₂ at 0.9 Å, O₃ at 1.4 Å (the cut goes through a plane of La₂O, and leaves it partly filled, with La)", "BaTiO₃ ends, before relaxing and in one cell of its face, in O, BaTiO at 1.4 Å, O₂ at 2.8 Å (the cut goes through a plane of O₂, and leaves it partly filled, with O)"], "bonding": "shortest distance across 2.33 Å (O–La, the film's atom first); contacts within 1.17 times their covalent radii and 0.7 Å of both atoms' shortest: O–La 5.8 per nm² at 2.33–2.78 Å, Ba–O 7.0 per nm² at 2.57–3.11 Å, Ba–Si 1.2 per nm² at 3.26 Å", "structure": {"cell_A": [[5.424, 0.0, 0.0], [-0.094, 15.782, 0.0], [0.0, 0.0, 56.0]], "symbols": "La La O O O O O La O Si O O Si O Si Si O O O La O O O O La O O O Si Si O Si O O Si O La O O O O O La La La La O O O O O La O Si O O Si O Si Si O O O La O O O O La O O O Si Si O Si O O Si O La O O O O O La La La La O O O O O La O Si O O Si O Si Si O O O La O O O O La O O O Si Si O Si O O Si O La O O O O O La La O Ba Ti O O O Ba Ti O O O Ba Ti O O O Ba Ti O O O Ba Ti O O O Ba Ti O O O Ba Ti O O O Ba Ti O O O Ba Ti O O O Ba Ti O O O Ba Ti O O O Ba Ti O O O Ba Ti O O O Ba Ti O O O Ba Ti O O O Ba Ti O O O Ba Ti O O O Ba Ti O O O Ba Ti O O O Ba Ti O O O Ba Ti O O O Ba Ti O O O Ba Ti O O O Ba Ti O O O Ba Ti O O O Ba Ti O O O Ba Ti O O O Ba Ti O O", "substrate_atoms": 132, "positions_from_the_learned_potential_A": [[4.16, 8.81, 6.78], [4.36, 2.79, 6.99], [2.6, 10.46, 7.0], [-0.06, 10.71, 7.36], [1.25, 2.45, 7.21], [4.0, 0.8, 7.6], [0.51, 7.66, 7.44], [3.93, 12.67, 7.99], [2.92, 4.25, 8.18], [1.4, 10.67, 8.09], [3.04, 7.55, 8.3], [0.16, 4.46, 8.26], [1.49, 3.54, 8.39], [5.3, 14.54, 8.66], [1.48, 7.85, 8.73], [4.06, 15.57, 8.85], [1.75, 12.05, 8.82], [2.79, 14.56, 8.98], [1.4, 9.43, 9.16], [4.2, 5.78, 9.63], [1.45, 2.93, 9.93], [1.0, 6.94, 9.96], [4.53, 12.32, 10.08], [4.27, 0.71, 10.19], [1.28, 13.65, 10.57], [3.96, 10.02, 11.15], [2.75, 4.85, 11.32], [3.74, 7.36, 11.4], [1.52, 3.78, 11.32], [4.14, 11.61, 11.46], [0.16, 4.64, 11.6], [4.21, 0.27, 11.74], [-0.08, 15.01, 12.09], [2.79, 12.22, 12.13], [3.97, 8.76, 12.14], [2.75, 15.26, 12.17], [1.4, 6.82, 12.29], [-0.04, 11.92, 12.46], [1.87, 2.88, 12.61], [4.5, 1.54, 12.7], [5.34, 8.67, 13.04], [2.75, 8.84, 13.24], [4.08, 3.81, 13.43], [1.36, 0.88, 13.59], [4.07, 13.66, 13.87], [1.35, 10.73, 14.03], [2.68, 5.7, 14.22], [0.09, 5.87, 14.43], [0.93, 13.0, 14.76], [3.55, 11.66, 14.85], [0.04, 2.62, 15.0], [4.02, 7.72, 15.17], [2.58, 15.06, 15.29], [1.45, 5.78, 15.32], [2.63, 2.32, 15.33], [-0.01, 15.32, 15.37], [1.21, 14.27, 15.71], [5.3, 9.88, 15.82], [1.28, 2.92, 16.01], [3.94, 10.74, 16.12], [1.74, 7.15, 16.12], [2.71, 9.69, 16.23], [1.45, 4.51, 16.32], [4.11, 0.99, 16.81], [1.22, 13.83, 17.28], [0.89, 2.11, 17.35], [4.54, 7.59, 17.39], [4.11, 11.64, 17.46], [1.32, 8.71, 17.93], [3.98, 5.18, 18.42], [2.71, 0.0, 18.51], [3.69, 2.54, 18.62], [1.39, 14.73, 18.62], [4.15, 6.77, 18.73], [0.03, 15.59, 18.92], [4.12, 11.21, 19.03], [5.34, 10.16, 19.37], [2.79, 7.38, 19.41], [3.97, 3.91, 19.42], [2.75, 10.42, 19.45], [1.4, 1.97, 19.57], [5.38, 7.08, 19.74], [1.78, 13.81, 19.89], [4.4, 12.47, 19.98], [5.34, 3.82, 20.32], [2.75, 3.99, 20.52], [3.98, 14.75, 20.71], [1.26, 11.81, 20.87], [4.07, 8.82, 21.15], [1.35, 5.88, 21.31], [2.68, 0.85, 21.5], [0.09, 1.02, 21.71], [0.93, 8.15, 22.04], [3.55, 6.81, 22.13], [-0.05, 13.55, 22.28], [4.02, 2.88, 22.45], [2.58, 10.21, 22.57], [1.45, 0.94, 22.6], [2.51, 13.25, 22.65], [-0.01, 10.48, 22.52], [1.2, 9.44, 22.95], [5.27, 5.09, 23.15], [1.16, 13.85, 23.34], [3.91, 5.95, 23.46], [1.75, 2.34, 23.34], [2.71, 4.86, 23.47], [1.33, 15.47, 23.62], [4.05, 11.8, 24.17], [1.02, 8.97, 24.47], [0.73, 13.14, 24.7], [4.65, 2.46, 24.63], [4.03, 6.73, 24.9], [1.15, 4.02, 25.1], [3.68, 0.25, 25.83], [2.5, 10.82, 25.68], [3.43, 13.4, 25.8], [1.2, 9.84, 25.83], [4.02, 1.86, 25.95], [-0.02, 10.89, 26.06], [3.83, 6.11, 26.44], [4.98, 4.97, 26.63], [2.62, 2.53, 26.41], [3.92, 14.64, 26.67], [2.33, 5.5, 26.53], [1.43, 12.6, 26.9], [5.05, 2.02, 27.19], [1.35, 8.81, 27.02], [4.01, 7.03, 27.77], [0.01, 14.58, 27.18], [2.93, 14.71, 27.95], [1.04, 6.96, 28.05], [1.48, 0.64, 27.38], [2.03, 5.06, 49.22], [3.38, 3.07, 48.19], [0.84, 5.03, 47.92], [0.55, 3.09, 48.03], [1.98, 5.05, 46.53], [4.63, 5.06, 46.63], [0.69, 3.05, 45.13], [3.43, 4.97, 45.16], [3.39, 3.1, 45.16], [4.74, 5.06, 43.7], [2.03, 5.06, 43.75], [3.37, 3.04, 42.29], [0.61, 4.96, 42.28], [0.69, 3.1, 42.29], [2.03, 5.06, 40.84], [4.74, 5.06, 40.88], [0.66, 3.04, 39.42], [3.32, 4.96, 39.42], [3.41, 3.1, 39.43], [4.74, 5.06, 37.98], [2.03, 5.06, 38.02], [3.37, 3.04, 36.56], [0.61, 4.96, 36.55], [0.69, 3.1, 36.56], [1.99, 5.04, 35.13], [4.71, 5.04, 35.14], [0.67, 3.04, 33.77], [3.4, 4.92, 33.71], [3.38, 3.07, 33.77], [4.65, 5.08, 32.31], [1.97, 5.02, 32.31], [3.68, 3.6, 28.72], [0.74, 4.93, 31.02], [0.24, 3.09, 30.79], [1.69, 5.01, 29.48], [2.05, 1.11, 49.22], [3.31, 14.91, 48.19], [0.87, 1.08, 47.92], [0.48, 14.92, 48.03], [2.01, 1.11, 46.53], [4.65, 1.12, 46.63], [0.62, 14.88, 45.13], [3.45, 1.03, 45.16], [3.32, 14.94, 45.16], [4.76, 1.11, 43.7], [2.05, 1.12, 43.75], [3.3, 14.87, 42.29], [0.63, 1.01, 42.28], [0.62, 14.94, 42.29], [2.05, 1.11, 40.84], [4.76, 1.12, 40.88], [0.59, 14.87, 39.42], [3.35, 1.01, 39.42], [3.34, 14.94, 39.43], [4.76, 1.11, 37.98], [2.05, 1.12, 38.02], [3.3, 14.87, 36.56], [0.63, 1.01, 36.55], [0.62, 14.94, 36.56], [2.02, 1.09, 35.12], [4.74, 1.08, 35.12], [0.59, 14.91, 33.7], [3.45, 1.06, 33.67], [3.28, 14.92, 33.66], [4.7, 1.04, 32.26], [2.0, 1.16, 32.29], [3.28, 15.04, 30.56], [0.82, 1.3, 30.98], [0.52, 14.99, 30.71], [1.95, 1.36, 29.51], [1.98, 12.95, 49.22], [3.33, 10.96, 48.19], [0.8, 12.92, 47.92], [0.5, 10.98, 48.03], [1.94, 12.94, 46.53], [4.58, 12.96, 46.63], [0.64, 10.94, 45.13], [3.38, 12.86, 45.16], [3.35, 10.99, 45.16], [4.69, 12.95, 43.7], [1.98, 12.95, 43.75], [3.32, 10.93, 42.29], [0.56, 12.85, 42.28], [0.65, 10.99, 42.29], [1.98, 12.95, 40.84], [4.69, 12.95, 40.88], [0.61, 10.93, 39.42], [3.28, 12.85, 39.42], [3.36, 10.99, 39.43], [4.69, 12.95, 37.98], [1.98, 12.95, 38.02], [3.32, 10.93, 36.56], [0.56, 12.85, 36.55], [0.65, 10.99, 36.56], [1.96, 12.93, 35.08], [4.68, 12.94, 35.07], [0.6, 10.95, 33.7], [3.33, 12.9, 33.68], [3.31, 11.01, 33.61], [4.54, 12.98, 32.07], [1.92, 12.97, 32.22], [3.23, 10.94, 30.64], [0.69, 13.06, 30.92], [0.43, 10.85, 30.9], [1.61, 12.71, 29.43], [2.0, 9.0, 49.22], [3.35, 7.02, 48.19], [0.82, 8.98, 47.92], [0.52, 7.03, 48.03], [1.96, 9.0, 46.53], [4.6, 9.01, 46.63], [0.66, 6.99, 45.13], [3.4, 8.92, 45.16], [3.37, 7.05, 45.16], [4.72, 9.01, 43.7], [2.0, 9.01, 43.75], [3.35, 6.98, 42.29], [0.59, 8.91, 42.28], [0.67, 7.05, 42.29], [2.0, 9.01, 40.84], [4.72, 9.01, 40.88], [0.63, 6.98, 39.42], [3.3, 8.91, 39.42], [3.38, 7.05, 39.43], [4.72, 9.01, 37.98], [2.0, 9.01, 38.02], [3.35, 6.98, 36.56], [0.59, 8.91, 36.55], [0.67, 7.05, 36.56], [1.98, 9.02, 35.14], [4.7, 9.01, 35.11], [0.62, 6.97, 33.75], [3.35, 8.9, 33.72], [3.31, 7.04, 33.73], [4.52, 8.91, 32.2], [1.88, 8.95, 32.38], [3.31, 6.95, 30.83], [0.72, 9.0, 30.99], [0.41, 6.93, 30.7], [1.91, 8.83, 29.68]], "relaxed_positions_A": [[4.16, 8.81, 6.78], [4.36, 2.79, 6.99], [2.6, 10.46, 7.0], [-0.06, 10.71, 7.36], [1.25, 2.45, 7.21], [4.0, 0.8, 7.6], [0.51, 7.66, 7.44], [3.93, 12.67, 7.99], [2.92, 4.25, 8.18], [1.4, 10.67, 8.09], [3.04, 7.55, 8.3], [0.16, 4.46, 8.26], [1.49, 3.54, 8.39], [5.3, 14.54, 8.66], [1.48, 7.85, 8.73], [4.06, 15.57, 8.85], [1.75, 12.05, 8.82], [2.79, 14.56, 8.98], [1.4, 9.43, 9.16], [4.2, 5.78, 9.63], [1.45, 2.93, 9.93], [1.0, 6.94, 9.96], [4.53, 12.32, 10.08], [4.27, 0.71, 10.19], [1.28, 13.65, 10.57], [3.96, 10.02, 11.15], [2.75, 4.85, 11.32], [3.74, 7.36, 11.4], [1.52, 3.78, 11.32], [4.14, 11.61, 11.46], [0.16, 4.64, 11.6], [4.21, 0.27, 11.74], [-0.08, 15.01, 12.09], [2.79, 12.22, 12.13], [3.97, 8.76, 12.14], [2.75, 15.26, 12.17], [1.4, 6.82, 12.29], [-0.04, 11.92, 12.46], [1.87, 2.88, 12.61], [4.5, 1.54, 12.7], [5.34, 8.67, 13.04], [2.75, 8.84, 13.24], [4.08, 3.81, 13.43], [1.36, 0.88, 13.59], [4.07, 13.66, 13.87], [1.35, 10.73, 14.03], [2.68, 5.7, 14.22], [0.09, 5.87, 14.43], [0.93, 13.0, 14.76], [3.55, 11.66, 14.85], [0.04, 2.62, 15.0], [4.02, 7.72, 15.17], [2.58, 15.06, 15.29], [1.45, 5.78, 15.32], [2.63, 2.32, 15.33], [-0.01, 15.32, 15.37], [1.21, 14.27, 15.71], [5.3, 9.88, 15.82], [1.28, 2.92, 16.01], [3.94, 10.74, 16.12], [1.74, 7.15, 16.12], [2.71, 9.69, 16.23], [1.45, 4.51, 16.32], [4.11, 0.99, 16.81], [1.22, 13.83, 17.28], [0.89, 2.11, 17.35], [4.54, 7.59, 17.39], [4.11, 11.64, 17.46], [1.32, 8.71, 17.93], [3.98, 5.18, 18.42], [2.71, 0.0, 18.51], [3.69, 2.54, 18.62], [1.39, 14.73, 18.62], [4.15, 6.77, 18.73], [0.03, 15.59, 18.92], [4.12, 11.21, 19.03], [5.34, 10.16, 19.37], [2.79, 7.38, 19.41], [3.97, 3.91, 19.42], [2.75, 10.42, 19.45], [1.4, 1.97, 19.57], [5.38, 7.08, 19.74], [1.78, 13.81, 19.89], [4.4, 12.47, 19.98], [5.34, 3.82, 20.32], [2.75, 3.99, 20.52], [3.98, 14.75, 20.71], [1.26, 11.81, 20.87], [4.07, 8.82, 21.15], [1.35, 5.88, 21.31], [2.68, 0.85, 21.5], [0.09, 1.02, 21.71], [0.93, 8.15, 22.04], [3.55, 6.81, 22.13], [-0.05, 13.55, 22.28], [4.02, 2.88, 22.45], [2.58, 10.21, 22.57], [1.45, 0.94, 22.6], [2.51, 13.25, 22.67], [-0.01, 10.48, 22.55], [1.2, 9.44, 22.96], [5.28, 5.09, 23.18], [1.15, 13.86, 23.34], [3.91, 5.96, 23.47], [1.76, 2.34, 23.35], [2.72, 4.86, 23.49], [1.33, 15.47, 23.63], [4.03, 11.81, 24.13], [1.04, 8.96, 24.47], [0.71, 13.15, 24.7], [4.67, 2.46, 24.66], [4.01, 6.74, 24.91], [1.16, 4.03, 25.07], [3.67, 0.24, 25.83], [2.51, 10.81, 25.69], [3.43, 13.38, 25.83], [1.22, 9.82, 25.84], [4.02, 1.84, 25.97], [-0.01, 10.86, 26.1], [3.83, 6.12, 26.45], [5.0, 5.0, 26.65], [2.61, 2.53, 26.43], [3.91, 14.63, 26.68], [2.35, 5.48, 26.57], [1.41, 12.59, 26.87], [5.02, 1.98, 27.24], [1.37, 8.77, 27.02], [4.0, 7.03, 27.8], [0.0, 14.58, 27.2], [2.92, 14.72, 27.97], [1.03, 6.93, 28.03], [1.48, 0.63, 27.36], [2.01, 5.06, 49.23], [3.37, 3.07, 48.2], [0.83, 5.03, 47.93], [0.53, 3.09, 48.04], [1.97, 5.05, 46.54], [4.61, 5.07, 46.64], [0.67, 3.05, 45.14], [3.41, 4.98, 45.17], [3.38, 3.11, 45.17], [4.73, 5.06, 43.72], [2.02, 5.06, 43.76], [3.36, 3.04, 42.3], [0.6, 4.96, 42.29], [0.68, 3.1, 42.3], [2.01, 5.06, 40.85], [4.73, 5.06, 40.9], [0.65, 3.04, 39.43], [3.31, 4.96, 39.43], [3.39, 3.1, 39.44], [4.73, 5.06, 37.99], [2.02, 5.06, 38.03], [3.36, 3.04, 36.57], [0.6, 4.96, 36.56], [0.68, 3.1, 36.57], [1.97, 5.05, 35.15], [4.69, 5.05, 35.16], [0.65, 3.04, 33.77], [3.39, 4.92, 33.71], [3.37, 3.07, 33.79], [4.64, 5.09, 32.33], [1.96, 5.03, 32.33], [3.67, 3.65, 28.66], [0.73, 4.92, 31.03], [0.24, 3.08, 30.82], [1.69, 5.01, 29.51], [2.04, 1.11, 49.23], [3.3, 14.91, 48.2], [0.85, 1.09, 47.93], [0.46, 14.92, 48.04], [1.99, 1.11, 46.54], [4.64, 1.12, 46.64], [0.6, 14.88, 45.14], [3.44, 1.03, 45.17], [3.31, 14.94, 45.17], [4.75, 1.12, 43.72], [2.04, 1.12, 43.76], [3.29, 14.87, 42.3], [0.62, 1.02, 42.29], [0.61, 14.94, 42.3], [2.04, 1.12, 40.85], [4.75, 1.12, 40.9], [0.58, 14.87, 39.43], [3.33, 1.02, 39.43], [3.32, 14.94, 39.44], [4.75, 1.12, 37.99], [2.04, 1.12, 38.03], [3.29, 14.87, 36.57], [0.62, 1.02, 36.56], [0.61, 14.94, 36.57], [1.99, 1.1, 35.15], [4.72, 1.09, 35.14], [0.58, 14.92, 33.71], [3.44, 1.05, 33.67], [3.26, 14.92, 33.69], [4.69, 1.04, 32.29], [1.99, 1.16, 32.3], [3.27, 15.02, 30.56], [0.82, 1.29, 30.97], [0.5, 14.99, 30.74], [1.95, 1.35, 29.53], [1.97, 12.95, 49.23], [3.32, 10.97, 48.2], [0.78, 12.92, 47.93], [0.49, 10.98, 48.04], [1.92, 12.94, 46.54], [4.57, 12.96, 46.64], [0.63, 10.94, 45.14], [3.37, 12.87, 45.17], [3.33, 11.0, 45.17], [4.68, 12.95, 43.72], [1.97, 12.95, 43.76], [3.31, 10.93, 42.3], [0.55, 12.85, 42.29], [0.63, 10.99, 42.3], [1.97, 12.95, 40.85], [4.68, 12.95, 40.9], [0.6, 10.93, 39.43], [3.26, 12.85, 39.43], [3.35, 10.99, 39.44], [4.68, 12.95, 37.99], [1.97, 12.95, 38.03], [3.31, 10.93, 36.57], [0.55, 12.85, 36.56], [0.63, 10.99, 36.57], [1.94, 12.93, 35.11], [4.67, 12.94, 35.09], [0.58, 10.95, 33.71], [3.32, 12.9, 33.69], [3.29, 11.01, 33.64], [4.52, 12.98, 32.11], [1.9, 12.97, 32.24], [3.23, 10.94, 30.62], [0.68, 13.05, 30.93], [0.42, 10.86, 30.91], [1.63, 12.72, 29.47], [1.99, 9.0, 49.23], [3.34, 7.02, 48.2], [0.81, 8.98, 47.93], [0.51, 7.03, 48.04], [1.95, 9.0, 46.54], [4.59, 9.01, 46.64], [0.65, 6.99, 45.14], [3.39, 8.92, 45.17], [3.36, 7.05, 45.17], [4.7, 9.01, 43.72], [1.99, 9.01, 43.76], [3.33, 6.98, 42.3], [0.57, 8.91, 42.29], [0.66, 7.05, 42.3], [1.99, 9.01, 40.85], [4.7, 9.01, 40.9], [0.62, 6.98, 39.43], [3.29, 8.91, 39.43], [3.37, 7.05, 39.44], [4.7, 9.01, 37.99], [1.99, 9.01, 38.03], [3.33, 6.98, 36.57], [0.57, 8.91, 36.56], [0.66, 7.05, 36.57], [1.96, 9.02, 35.17], [4.68, 9.01, 35.12], [0.61, 6.97, 33.76], [3.34, 8.9, 33.72], [3.29, 7.04, 33.75], [4.5, 8.92, 32.22], [1.86, 8.95, 32.4], [3.3, 6.94, 30.82], [0.71, 9.0, 31.0], [0.4, 6.94, 30.73], [1.92, 8.84, 29.71]], "largest_force_eV_per_A": 0.077}, "notes_on_the_results": {"warnings": ["Alone, the slab of La₂Si₂O₇ has states deep in its gap, as a face that isn't fully reconstructed does. Its bare levels, the dipole and the work may therefore be far from a real surface's, and so may the line-up where the crystals hardly bond.", "The slab of BaTiO₃ carries a field, by which its levels are put 0.58 eV lower at the interface than in its middle. The values are less sure for that.", "BaTiO₃'s bare levels, and so the dipole, are those of its partly filled plane, and may be far from a real surface's. So may the line-up, where the crystals hardly bond.", "The joined cell has rearranged, moving an atom of La in La₂Si₂O₇ by 1.3 Å and an atom of Ba in BaTiO₃ by 2.3 Å, and another search could end elsewhere.", "The crystals have begun to react or mix, and the values include that. These atoms have lost at least half of their shortest bonds to their own crystal, and are bonded to the other: 1 Ba of BaTiO₃ (from O to O)."]}, "run_times": ["structure search with the learned potential PET-MAD and D3 (272 atoms): 1,143 s on 16 vCPUs (AMD EPYC).", "r²SCAN+rVV10 potentials and edges of a bulk crystal in our DFT code, 2 runs (5 to 44 atoms): 8 to 11 s each on 16 vCPUs (AMD EPYC, Intel Xeon).", "HSE06 band edges of a bulk crystal in our DFT code (44 atoms): 19 s on 60 vCPUs (AMD EPYC).", "HSE06 band edges of a bulk crystal in our DFT code (5 atoms): 6 s on 16 vCPUs (AMD EPYC).", "r²SCAN+rVV10 relaxation of a slab in our DFT code, 3 runs (132 to 272 atoms): 176 to 1,372 s each on 16 vCPUs (AMD EPYC, Intel Xeon).", "r²SCAN+rVV10 single point of a slab in our DFT code, 3 runs (132 to 272 atoms): 67 to 424 s each on 16 vCPUs (AMD EPYC)."]}